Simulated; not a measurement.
{"property": "local vibrational modes of a defect", "host": "4H-SiC", "formula": "SiC", "defect": "Si on a site of C paired with a vacancy of C", "symbol": "Si_C–v_C", "charge": "0", "space_group_of_the_host": "P6_3mc", "series": ["Local modes of Si on a site of C paired with another defect, in 4H-SiC", "Local modes of Si_C–v_C in 4H-SiC, by charge", "Local modes of Si_C–v_C(0) across hosts"], "method": "Every value is calculated by DFT, and not measured, in the plane-wave PAW program VASP 6.6.1, and is in the meta-GGA r²SCAN unless it's under another method's name. The cell has 96 sites, on the lattice of r²SCAN in our DFT code, with one mean-value k-point, a cutoff of 500 eV and the PAW files C_GW_new and Si. Each run began with a rough one in PBEsol. The form and spin that it starts from were the lowest at this charge in HSE06, in a search of many sites, shapes and spins in our DFT code, on an earlier build, in which this charge is stable for some Fermi levels. That leaves out states whose carrier spreads into the host's bands. Such a search misses a lower form in about 4% of cases. r²SCAN relaxed that start, and moved the light atom (Si#1) by ±0.02 Å along three axes. The other force constants began as the perfect supercell's in r²SCAN, with guessed springs for new bonds. Those that a local mode needs were then calculated, by further moves along it, until at least 95% of it lay along calculated moves. That analysis is by our own code. To compare methods, the screened hybrid HSE06 and the GGAs PBEsol and RPBE were each set to relax the defect in that cell, and to move it there along the highest of those modes, up to three (only the highest of a degenerate set), allowing for a small change in their shape. All keep that one lattice. Each method's own would change its values. There is no dispersion term, spin–orbit coupling, temperature or zero-point expansion of the lattice.", "lab_check": "For modes of heavier atoms, r²SCAN passed a check against 45 measured lines in semiconductors, with none in an oxide. It found no mode for one. Its harmonic values of the rest were 2.0% off on average and 9% at worst, and its changes between defects in one host were 8% off, with the right sign in 269 of the 270 that were over 3%. HSE06 was about 2% off, and PBEsol and RPBE 3 to 4% too low. Over both H and heavier atoms, 45 isotope shifts were 4.6% off. Most of the measured lines were read in abstracts, reviews and tables, and no mode in a gap of the host's bands was among them.", "known_error": "In 95 defects in oxides, nitrides and other crystals with wide gaps, a cell of about twice this size changed local modes by 0.5% on average and 2.6% at most, but for one that relaxed otherwise. A 2×2×2 k-mesh changed those of about 120 defects by 0.2% on average and 3% at most. Harder PAW files at 950 eV changed 115 defects' modes by 0.5% on average and 7% at most. Moving every atom changed three defects' by at most 0.2%. A mode near a band's edge can count as local in one cell and not in another, and one can be missed if it's weakly localised, above all in a gap, or if it lies mostly on a displaced neighbour. Under 1,000 cm⁻¹ HSE06's values, which come from its forces, are now and then rough. ", "definitions": "A local mode here lies outside the perfect crystal's phonon bands (over 1% above their top, or in a gap and 2.5% clear of them), and has at least 30% of its kinetic energy on the light atoms and their neighbours. The defect's other atoms may have modes of their own, which are given apart, and only where they were calculated and lie over 2% above the bands. The point group is that of the atoms within about 3 Å of the defect, to 0.05 Å. Modes that it makes degenerate are given as one, at their mean, since the cell's shape and its k-points can split them, and can lower the point group too. Wavenumbers are harmonic unless they're called anharmonic, and are for each element's commonest isotope. Whether a mode shows in infrared absorption or Raman scattering isn't calculated. A light atom's force constants and own wavenumbers are with every other atom held, along its three principal axes, and aren't lines of a spectrum. Its quartiles are those of the wavenumbers among which its kinetic energy along that axis is shared once all atoms move. Inside the host's bands these are rough, since they rest mostly on the perfect crystal's force constants, and are no sharp lines. A small v is a vacancy.", "structure_in_r²SCAN": {"shape": "One Si lies on a 4-fold site of C, with 4 Si at 2.16 to 2.22 Å. A 4-fold site of C is empty, 2.83 Å from the Si. Of the host's other atoms, these have drawn together: Si–Si from 3.08 to 2.49 Å.", "point_group": "C1", "atoms_Å": {"Si#1": "0.000 0.000 0.000", "Si#2": "1.890 -0.810 0.677", "Si#3": "0.174 0.169 -2.151", "Si#4": "-1.804 -1.003 0.783", "Si#5": "0.108 2.107 0.685"}, "largest_force_left_eV/Å": 0.008}, "electrons_in_r²SCAN": {"net_spin_μB": 0, "least_gap_within_one_spin_at_the_k_point_eV": 1.71, "energies_of_other_net_spins_above_it_unrelaxed_eV": {"2 μB": 1.37}}, "top_of_the_host's_phonon_bands_in_r²SCAN": "956 cm⁻¹, from the force constants of a perfect cell of 160 sites. Those lack the long-range field of the longest longitudinal optical waves, which may lie higher, or in a gap. Without that field a gap among the optical bands can also close, and a mode in it then isn't listed.", "local_modes": [{"r²SCAN_wavenumber_cm⁻¹": 657, "degeneracy": 1, "lies": "in the gap between the host's phonon bands, from 627 to 740 cm⁻¹", "shares_of_its_kinetic_energy": {"Si#1": 0.42, "Si#3": 0.24, "Si#2": 0.17}, "moves_for_a_longest_of_1": {"Si#1": "0.35 -0.27 0.90", "Si#2": "-0.52 0.25 -0.23", "Si#3": "0.02 0.06 -0.75", "Si#4": "0.07 0.06 -0.07"}, "changes_of_bonds_with_those_moves": {"Si#1–Si#2": -1.31, "Si#1–Si#3": 1.63, "Si#1–Si#4": -0.27}, "direction_of_Si#1's_move": "26° from the c axis", "isotopes_in_r²SCAN": [{"change": "³⁰Si in place of ²⁸Si at Si#1", "wavenumber_cm⁻¹": 647, "shift_cm⁻¹": -9.2}], "by_method_cm⁻¹": {"r²SCAN": 657, "HSE06": 658, "PBEsol": 637, "RPBE": 645}, "methods'_range_as_%_of_their_mean": 3.2}, {"r²SCAN_wavenumber_cm⁻¹": 650, "degeneracy": 1, "lies": "in the gap between the host's phonon bands, from 627 to 740 cm⁻¹", "shares_of_its_kinetic_energy": {"Si#1": 0.44, "Si#2": 0.2, "Si#4": 0.14, "Si#3": 0.09}, "moves_for_a_longest_of_1": {"Si#1": "0.93 -0.03 -0.38", "Si#2": "-0.59 0.25 -0.21", "Si#3": "-0.08 -0.05 0.43", "Si#4": "-0.47 -0.25 0.21", "Si#5": "-0.04 0.01 0.03"}, "changes_of_bonds_with_those_moves": {"Si#1–Si#2": -1.37, "Si#1–Si#3": -0.89, "Si#1–Si#4": 1.45, "Si#1–Si#5": 0.12}, "direction_of_Si#1's_move": "68° from the c axis", "isotopes_in_r²SCAN": [{"change": "³⁰Si in place of ²⁸Si at Si#1", "no_value": "It then mixes with other modes, or no longer counts as local."}], "by_method_cm⁻¹": {"r²SCAN": 650, "HSE06": 652, "PBEsol": 633, "RPBE": 641}, "methods'_range_as_%_of_their_mean": 3.0}], "light_atoms_in_r²SCAN": [{"atom": "Si#1", "neighbours_Å": {"Si#2": 2.165, "Si#3": 2.165, "Si#4": 2.208, "Si#5": 2.219}, "principal_axes": [{"axis": "0.00 -0.20 0.98", "force_constant_eV/Å²": 26.9, "own_wavenumber_cm⁻¹": 511, "quartiles_cm⁻¹": [240, 550, 660]}, {"axis": "0.99 -0.13 -0.02", "force_constant_eV/Å²": 25.9, "own_wavenumber_cm⁻¹": 502, "quartiles_cm⁻¹": [250, 490, 650]}, {"axis": "0.13 0.97 0.20", "force_constant_eV/Å²": 20.7, "own_wavenumber_cm⁻¹": 449, "quartiles_cm⁻¹": [250, 370, 590]}]}], "bonds_by_method_Å": {"mean from Si#1 to Si#2, Si#3, Si#4 and Si#5": {"r²SCAN": 2.189, "HSE06": 2.193, "PBEsol": 2.197, "RPBE": 2.194}}, "host_crystal": {"primitive_cell_Å": ["3.0779 0.0000 0.0000", "-1.5390 2.6655 0.0000", "0.0000 0.0000 10.0772"], "supercell_matrices": {"96 sites": [[4, 2, 0], [-2, 2, 0], [1, 2, 1]]}}, "run_times": ["r²SCAN relaxation, force constants and local modes, in VASP, in the small cell (95 atoms): 894 s on 16 vCPUs (AMD EPYC).", "HSE06 relaxation and displacements, in VASP, in the small cell (95 atoms): 754 s on 32 vCPUs (AMD EPYC).", "PBEsol relaxation and displacements, in VASP, in the small cell (95 atoms): 164 s on 16 vCPUs (AMD EPYC).", "RPBE relaxation and displacements, in VASP, in the small cell (95 atoms): 265 s on 16 vCPUs (AMD EPYC).", "r²SCAN single point at another spin, in VASP, in the small cell (95 atoms): 99 s on 16 vCPUs (AMD EPYC)."]}